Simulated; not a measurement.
{"formula": "NiHf2S4", "space_group": "Cm", "property": "second-order optical susceptibility", "method": {"name": "r²SCAN perturbation theory to third order, for the electrons at low frequency with the ions held", "program": "The DFT code, with our own scripts for the figures over directions", "known_error": "The error of these figures isn't known, since our tests against measurement counted no such run."}, "notes": ["The response has local fields but no excitons, and keeps r²SCAN's own gap, which is about 0.3 eV on its k-mesh, though a mesh can miss the band edges.", "The values leave out spin–orbit coupling."], "caution": "Some of these results are doubtful; see the notes after them.", "values": {"powder_d_pm_per_V": null, "largest_d_with_pump_and_harmonic_polarised_alike_pm_per_V": null}, "structure": {"cell": {"a": 13.202, "b": 3.657, "c": 6.251, "beta": 118.33}, "sites": [["Ni", "2a", 0, 0, 0], ["Hf", "2a", 0.1776, 0, 0.5025], ["Hf", "2a", 0.6718, 0, 0.0093], ["S", "2a", 0.0508, 0, 0.7089], ["S", "2a", 0.3012, 0, 0.2972], ["S", "2a", 0.5464, 0, 0.2173], ["S", "2a", 0.8017, 0, 0.798]], "relaxed_in": "r²SCAN", "starting_structure": "a guess, made by putting other elements into another crystal's structure, and relaxing or resizing it with learned potentials"}, "ground_state": {"method": "r²SCAN", "program": "dft", "energy_above_hull_meV_per_atom": 13, "magnetic_order": "none"}, "notes_on_the_results": {"notes": ["This run failed a check, so its figures are only in these notes, as calculated, and aren't given as values. In r²SCAN the gap is only 0.29 eV, under our limit of 0.3 eV, below which a response of third order may be far off. In r²SCAN the least direct gap is only 0.29 eV, under our limit of 0.7 eV, below which a response of third order depends strongly on the gap, and may not be converged.", "d = χ⁽²⁾/2 in pm/V, with x along a, y along b and z normal to both: d₁₃ = −169, d₃₃ = +166, d₃₁ = +88.8, d₃₂ = −48.3, d₁₂ = +46.0, d₁₁ = +7.92, and symmetry gives the rest.", "Kurtz and Perry's root mean square over orientations, as for a powder, is 146 pm/V. With the pump and its harmonic polarised alike, d reaches 358 pm/V, at θ = 33° from z and φ = 180° from x.", "The electrons' refractive index at low frequency is 3.450 for light polarised at θ = 67° from z and φ = 0° from x; 3.736 at θ = 23° from z and φ = 180° from x; 3.873 along b (x lies along a, and z is normal to a and b). Miller's ratio, the powder's d over the cube of the mean susceptibility of 12.6, is 0.073 pm/V. The run bounds its own numerical error at 0.50 pm/V in an entry of d.", "The remaining notes are on the crystal's structure and ground state.", "In r²SCAN, a gap as narrow as this crystal's is often half the real one, or less."]}, "run_times": {"this_property": ["r²SCAN DFPT Raman tensors and χ⁽²⁾ with their ground state (7 atoms, 196 k-points, 1,008-point k-mesh for the density and further k-points of its own for the field's response): 12 min on 16 vCPUs (AMD EPYC)."]}}